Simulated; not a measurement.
{"material": "Im-3m W(110) on Ia-3 Gd₂O₃(110)", "family": "metals on semiconductors and insulators", "design": {"substrate": "Gd2O3", "film": "W", "fit": 1}, "method": "One abrupt interface between two stoichiometric slabs in vacuum, at 0 K, with the film strained to the substrate. Indices are on the axes of each space group's standard setting. Each crystal was relaxed beforehand in r²SCAN+rVV10 in VASP. The learned potential PET-MAD ranked its faces and endings, and with D3 chose the arrangement, and but for magnetic metals and some other magnets set the film's thinning and inner displacements and each slab's far face, which DFT holds as they are. r²SCAN+rVV10 in our DFT code (PAW, 480 eV, dipole correction) relaxed up to 6 Å on each side of the interface, and the same atoms of each slab alone, for up to three pairs of endings. The values are those of the pair with the highest work of separation less the cost of its two cuts, which is the potential's less what the bare slabs gain in DFT. Band edges are those of the unstrained bulk crystals in HSE06, plus any spin–orbit shift from r²SCAN in VASP, lined up by the atoms' potentials in each slab's middle, and followed to the interface along any field there.", "check_against_measurements": {"summary": "The barriers were compared with published measurements on 249 pairs, whatever face was measured and with a pair's two barriers related by its measured gap, and were 0.45 eV off for electrons and 0.53 for holes (root mean square), with the largest misses on wide gaps. Their differences between two substrates under one metal beat predicting none, though for electrons only narrowly without the gaps of over 5 eV, but those between two metals on one substrate didn't: they were 0.44 eV off against 0.38, though 70% of those measured at 0.2 eV or more had the right sign. The works were compared with those of 62 pairs, mostly from liquid drops on ceramics or glass and then raised by 28% (the median by which the solid metals' calculated surface energies exceed their liquids' measured surface tensions), and were 0.76 J/m² too high on average, most of all on nitrides, SiC and diamond, and their differences were worse than predicting none (1.04 against 0.54 J/m²). The dipole is unchecked. Where two metals' barriers were calculated to differ by 0.65 eV or more, the measured difference was typically a third of that, so a ranking of metals is the calculation's, and may not hold in real contacts. The 25 electron barriers that were calculated at 0.6 eV or less, with 1.5 eV or more for holes, were 0.5 eV too low on average. About a fifth of the library was added after this comparison: most of its magnets, ordered alloys and semimetals, every crystal of over 24 atoms, and those with Pr, Nd or a noble gas. Eleven electron barriers with those metals, seven of them Cr's, were then 0.77 eV off, or 0.43 without Cr on BN, which was 2.2 eV too low. Three more were stopped unfinished.", "properties": {"electron barrier": {"bar": "missed, with an error in a change of substrate of 0.63 eV, against a bar of 0.40 and 1.31 for predicting no change", "least_change_taken_as_resolved": "0.65 eV"}, "hole barrier": {"bar": "missed, with an error in a change of substrate of 0.80 eV, against a bar of 0.40 and 1.71 for predicting no change", "least_change_taken_as_resolved": "0.8 eV"}}, "failed": {"a barrier's change between two metals on one substrate": "an error of 0.44 eV, against a bar of 0.40 and 0.38 for predicting no change", "work of separation": "an error in a change of 1.04 J/m², against a bar of 0.45 and 0.54 for predicting no change"}}, "warnings": ["The 4f electrons of Gd are held in the core, as for a trivalent atom, by pslibrary's PAW files with an added f projector that was set by agreement with VASP.", "Only those faces of Gd₂O₃ that have small cells were tried, so it may have one of lower energy.", "Nothing tests how far the two crystals would react in time, or whether this interface could be grown. Other faces, endings or oxygen contents can give very different values."], "caution": "Some of these results are doubtful; see the notes after them.", "substrate": {"formula": "Gd2O3", "space_group": "Ia-3", "lattice_lengths_A": [10.717, 10.717, 10.717], "face": "(110)", "cells_in_the_ending": 1, "outer_planes_before_relaxing": "GdO₃, Gd₃O₂ at 0.4 Å, O at 0.6 Å, Gd₃O₃ at 2.1 Å", "on_the_relaxed_bare_face": "each element's outermost atom lies at a depth of 0.0 Å for O and 0.2 Å for Gd", "hse06_gap_eV": 5.39, "r2scan_rvv10_gap_without_spin_orbit_coupling_eV": 4.34, "spin_orbit_coupling_included": true, "bare_ionisation_energy_eV": 5.9, "bare_electron_affinity_eV": 0.5}, "film": {"formula": "W", "space_group": "Im-3m", "lattice_lengths_A": [3.159, 3.159, 3.159], "face": "(110)", "cells_in_the_ending": 1, "outer_planes_before_relaxing": "W, W at 2.2 Å", "note": "The lattice lengths are the unstrained crystal's, and the bare levels the strained film's.", "bare_work_function_eV": 5.08}, "fit": "12 cells of W(110) on 1 of Gd₂O₃(110), with [2-21] along [1-1-1], in 81.2 Å² and 172 atoms; the film is strained by −2.1% and −2.1% in the plane and +1.7% along its normal", "values": {"electron_barrier_eV": 1.65, "hole_barrier_eV": 3.74, "work_of_separation_J_per_m2": 1.65, "shortest_distance_across_A": 1.85, "interface_dipole_eV": 2.93}, "standard_errors": {"work_of_separation_J_per_m2": 0.06, "electron_barrier_eV": 0.18, "hole_barrier_eV": 0.18, "interface_dipole_eV": 0.28, "shortest_distance_across_A": 0.04}, "definitions": {"electron_barrier_eV": "The substrate's conduction edge less the Fermi level.", "hole_barrier_eV": "The Fermi level less the substrate's valence edge.", "work_of_separation_J_per_m2": "The energy to part the interface into two relaxed slabs, with the film still strained.", "shortest_distance_across_A": "The shortest distance between an atom of the substrate and one of the film.", "interface_dipole_eV": "How far joining raises the film's levels against the substrate's, from where a common vacuum level puts them.", "standard_errors": "Rough allowances for tied endings, a field in a slab, charge in r²SCAN's bands or a semimetal's gap on the k-mesh. They aren't statistical, and leave out the method's own error."}, "search": ["the learned potential PET-MAD, with D3's dispersion, relaxed 32 placings of 2 pairs of endings, and has a work of separation of 1.64 J/m² for this one", "Gd₂O₃ ends, before relaxing and in one cell of its face, in GdO₃, Gd₃O₂ at 0.4 Å, O at 0.6 Å, Gd₃O₃ at 2.1 Å", "the potential has no spin, and was given Y in place of Gd"], "other_endings": ["in the same DFT with Gd₂O₃ ending in Gd₃O₃, GdO₃ at 0.4 Å, GdO₃ at 1.9 Å, Gd₃O₂ at 2.2 Å, which ranks 0.12 J/m² behind: electron barrier 1.30 eV, hole barrier 4.09 eV, dipole +3.49 eV and work of separation 1.53 J/m², with a bare ionisation energy of 5.69 eV for Gd₂O₃ and W–O nearest across (its joined cell's furthest atom, of O, moved 1.26 Å; less sure, for a rearranged joined cell and an unsettled relaxation)", "another pair of endings ties with the first, in this ranking or in the potential's alone, so its values could have come first"], "bonding": "shortest distance across 1.85 Å (W–O, the film's atom first); contacts within 1.17 times their covalent radii and 0.7 Å of both atoms' shortest: W–O 3.7 per nm² at 1.85–1.93 Å, W–Gd 11.1 per nm² at 3.04–3.88 Å", "structure": {"cell_A": [[9.281, 0.0, 0.0], [-3.094, 8.75, 0.0], [0.0, 0.0, 44.8]], "symbols": "Gd O O O Gd Gd O O O Gd O Gd O O Gd Gd O O Gd O Gd O O O Gd Gd O O O Gd O Gd O O Gd Gd O O Gd O Gd O O O Gd Gd O O O Gd O Gd O O Gd Gd O O Gd O Gd O O O Gd Gd O O O Gd O Gd O O Gd Gd O O Gd O Gd O O O Gd Gd O O O Gd O Gd O O Gd Gd O O Gd O W W W W W W W W W W W W W W W W W W W W W W W W W W W W W W W W W W W W W W W W W W W W W W W W W W W W W W W W W W W W W W W W W W W W W W W W", "substrate_atoms": 100, "positions_from_the_learned_potential_A": [[1.77, 5.19, 7.08], [5.5, 8.12, 7.05], [5.23, 0.87, 7.01], [3.97, 5.2, 7.13], [4.45, 2.97, 7.27], [-1.78, 7.34, 7.28], [6.57, 3.3, 7.41], [2.1, 3.13, 7.35], [-0.42, 5.6, 7.24], [7.39, 1.2, 7.43], [-0.76, 8.65, 8.61], [4.45, 6.7, 8.63], [2.08, 6.52, 8.75], [-0.49, 2.3, 8.9], [-1.51, 4.33, 8.86], [1.52, 8.74, 8.93], [6.69, 6.4, 9.03], [4.06, 2.18, 9.27], [1.71, 2.02, 9.21], [6.86, 0.11, 9.27], [-1.33, 7.49, 10.63], [6.68, 3.29, 10.67], [4.11, 5.67, 10.65], [-0.48, 5.33, 10.76], [1.74, 5.74, 10.85], [7.92, 1.39, 10.84], [2.07, 3.52, 10.91], [0.83, 7.92, 10.99], [0.86, 0.79, 11.01], [4.46, 3.44, 11.07], [3.95, 8.74, 12.36], [7.54, 4.51, 12.44], [-2.35, 6.8, 12.45], [3.83, 1.87, 12.58], [4.64, 6.56, 12.68], [1.55, 2.19, 12.68], [-0.74, 2.5, 12.77], [2.35, 6.32, 12.9], [1.74, 8.61, 12.91], [5.33, 4.38, 13.0], [7.93, 0.96, 14.33], [2.24, 3.55, 14.4], [-0.86, 5.19, 14.42], [1.01, 0.88, 14.5], [-1.74, 7.38, 14.57], [4.45, 3.01, 14.57], [0.49, 7.81, 14.64], [5.18, 7.49, 14.72], [5.7, 1.11, 14.74], [1.35, 5.61, 14.81], [5.45, 4.3, 16.15], [1.35, 2.32, 16.23], [8.27, 2.14, 16.24], [2.6, 6.7, 16.37], [4.64, 0.0, 16.46], [-1.55, 4.38, 16.46], [3.58, 2.05, 16.56], [-2.08, 6.61, 16.69], [4.83, 6.43, 16.7], [0.74, 4.45, 16.78], [4.83, 3.14, 18.12], [0.49, 7.64, 18.19], [1.01, 1.26, 18.21], [5.7, 0.94, 18.29], [7.93, 1.37, 18.36], [1.74, 5.74, 18.36], [5.18, 7.87, 18.43], [7.04, 3.56, 18.51], [3.95, 5.2, 18.53], [-1.74, 7.79, 18.6], [0.85, 4.38, 19.9], [4.43, 0.13, 19.94], [3.8, 2.4, 19.96], [6.93, 6.29, 20.21], [1.54, 2.21, 20.19], [4.65, 6.55, 20.2], [2.4, 6.9, 20.26], [8.54, 1.96, 20.38], [-1.34, 4.26, 20.4], [2.2, 0.02, 20.71], [1.78, 5.35, 21.81], [5.31, 7.88, 22.13], [5.27, 0.86, 21.86], [4.17, 5.2, 21.97], [4.44, 2.99, 22.06], [-1.74, 7.34, 22.21], [6.64, 3.44, 22.08], [2.19, 3.16, 22.16], [-0.45, 5.51, 22.26], [7.5, 1.22, 22.19], [-0.8, 8.55, 24.06], [4.43, 6.54, 23.71], [2.33, 6.81, 23.32], [-0.35, 2.37, 23.27], [-1.41, 4.2, 23.75], [1.46, 8.69, 23.77], [6.73, 6.19, 24.16], [3.91, 2.12, 24.22], [1.63, 1.95, 23.9], [6.59, 0.95, 24.3], [2.33, 6.33, 37.79], [1.82, 7.78, 35.6], [2.33, 6.32, 33.34], [1.81, 7.78, 31.06], [2.33, 6.32, 28.84], [1.82, 7.73, 26.66], [4.91, 5.6, 37.79], [4.39, 7.05, 35.6], [4.91, 5.59, 33.34], [4.4, 7.05, 31.07], [4.95, 5.59, 28.82], [4.4, 7.07, 26.73], [7.48, 4.87, 37.79], [6.97, 6.32, 35.6], [7.49, 4.86, 33.34], [6.98, 6.32, 31.06], [7.49, 4.87, 28.8], [6.93, 6.32, 26.1], [0.78, 4.14, 37.79], [0.27, 5.59, 35.6], [0.79, 4.13, 33.34], [0.27, 5.6, 31.07], [0.79, 4.14, 28.86], [0.26, 5.58, 26.6], [3.36, 3.41, 37.79], [2.85, 4.87, 35.6], [3.37, 3.4, 33.34], [2.86, 4.86, 31.08], [3.37, 3.4, 28.81], [2.87, 4.87, 26.63], [5.94, 2.68, 37.79], [5.43, 4.14, 35.6], [5.94, 2.68, 33.34], [5.43, 4.13, 31.07], [5.92, 2.65, 28.78], [5.46, 4.11, 26.62], [8.52, 1.95, 37.79], [8.0, 3.41, 35.6], [8.52, 1.95, 33.34], [8.0, 3.4, 31.07], [8.5, 1.92, 28.83], [8.0, 3.39, 26.68], [1.81, 1.22, 37.79], [1.3, 2.68, 35.6], [1.82, 1.22, 33.34], [1.31, 2.67, 31.07], [1.86, 1.2, 28.78], [1.3, 2.71, 26.7], [4.39, 0.5, 37.79], [3.88, 1.95, 35.6], [4.4, 0.49, 33.34], [3.88, 1.94, 31.06], [4.4, 0.5, 28.72], [3.89, 2.03, 26.21], [3.87, 8.52, 37.79], [6.46, 1.22, 35.6], [3.88, 8.51, 33.34], [6.45, 1.21, 31.06], [3.88, 8.52, 28.84], [6.52, 1.15, 26.14], [6.45, 7.79, 37.79], [9.03, 0.49, 35.6], [6.46, 7.78, 33.34], [9.05, 0.48, 31.07], [6.5, 7.78, 28.78], [9.07, 0.48, 26.65], [-0.25, 7.06, 37.79], [-0.76, 8.51, 35.6], [-0.24, 7.05, 33.34], [-0.75, 8.51, 31.05], [-0.27, 7.04, 28.75], [-0.74, 8.47, 26.22]], "relaxed_positions_A": [[1.77, 5.19, 7.08], [5.5, 8.12, 7.05], [5.23, 0.87, 7.01], [3.97, 5.2, 7.13], [4.45, 2.97, 7.27], [-1.78, 7.34, 7.28], [6.57, 3.3, 7.41], [2.1, 3.13, 7.35], [-0.42, 5.6, 7.24], [7.39, 1.2, 7.43], [-0.76, 8.65, 8.61], [4.45, 6.7, 8.63], [2.08, 6.52, 8.75], [-0.49, 2.3, 8.9], [-1.51, 4.33, 8.86], [1.52, 8.74, 8.93], [6.69, 6.4, 9.03], [4.06, 2.18, 9.27], [1.71, 2.02, 9.21], [6.86, 0.11, 9.27], [-1.33, 7.49, 10.63], [6.68, 3.29, 10.67], [4.11, 5.67, 10.65], [-0.48, 5.33, 10.76], [1.74, 5.74, 10.85], [7.92, 1.39, 10.84], [2.07, 3.52, 10.91], [0.83, 7.92, 10.99], [0.86, 0.79, 11.01], [4.46, 3.44, 11.07], [3.95, 8.74, 12.36], [7.54, 4.51, 12.44], [-2.35, 6.8, 12.45], [3.83, 1.87, 12.58], [4.64, 6.56, 12.68], [1.55, 2.19, 12.68], [-0.74, 2.5, 12.77], [2.35, 6.32, 12.9], [1.74, 8.61, 12.91], [5.33, 4.38, 13.0], [7.93, 0.96, 14.33], [2.24, 3.55, 14.4], [-0.86, 5.19, 14.42], [1.01, 0.88, 14.5], [-1.74, 7.38, 14.57], [4.45, 3.01, 14.57], [0.49, 7.81, 14.64], [5.18, 7.49, 14.72], [5.7, 1.11, 14.74], [1.35, 5.61, 14.81], [5.45, 4.3, 16.15], [1.35, 2.32, 16.23], [8.27, 2.14, 16.24], [2.6, 6.7, 16.37], [4.64, 0.0, 16.46], [-1.55, 4.38, 16.46], [3.58, 2.05, 16.56], [-2.08, 6.61, 16.69], [4.83, 6.43, 16.7], [0.74, 4.45, 16.78], [4.83, 3.14, 18.12], [0.49, 7.64, 18.19], [1.01, 1.26, 18.21], [5.7, 0.94, 18.29], [7.93, 1.37, 18.36], [1.74, 5.74, 18.36], [5.18, 7.87, 18.43], [7.04, 3.56, 18.51], [3.95, 5.2, 18.53], [-1.74, 7.79, 18.6], [0.86, 4.36, 19.94], [4.43, 0.13, 20.01], [3.83, 2.42, 20.04], [6.93, 6.25, 20.19], [1.54, 2.17, 20.29], [4.65, 6.55, 20.26], [2.38, 6.87, 20.31], [8.5, 1.92, 20.44], [-1.35, 4.23, 20.48], [2.2, -0.02, 20.56], [1.79, 5.34, 21.91], [5.31, 7.84, 22.21], [5.28, 0.83, 22.0], [4.2, 5.18, 22.05], [4.45, 2.95, 22.2], [-1.71, 7.36, 22.21], [6.66, 3.46, 22.21], [2.2, 3.14, 22.28], [-0.46, 5.47, 22.34], [7.52, 1.2, 22.33], [-0.65, 8.79, 23.46], [4.49, 6.48, 23.83], [2.4, 6.82, 23.43], [-0.3, 2.41, 23.34], [-1.4, 4.19, 23.91], [1.48, 8.69, 23.98], [6.85, 6.34, 24.35], [3.96, 2.21, 24.5], [1.65, 1.94, 24.1], [6.59, 1.23, 24.51], [2.41, 6.54, 38.08], [1.9, 7.99, 35.88], [2.42, 6.53, 33.62], [1.89, 7.99, 31.35], [2.41, 6.52, 29.11], [1.9, 7.96, 26.95], [4.99, 5.81, 38.08], [4.48, 7.26, 35.88], [5.0, 5.8, 33.62], [4.48, 7.26, 31.35], [5.02, 5.81, 29.06], [4.48, 7.28, 26.95], [7.57, 5.08, 38.08], [7.06, 6.53, 35.88], [7.57, 5.07, 33.62], [7.06, 6.53, 31.36], [7.58, 5.08, 29.08], [7.01, 6.53, 26.26], [0.86, 4.35, 38.08], [0.35, 5.8, 35.88], [0.87, 4.34, 33.62], [0.35, 5.8, 31.37], [0.87, 4.35, 29.11], [0.34, 5.79, 26.87], [3.44, 3.62, 38.08], [2.93, 5.07, 35.88], [3.45, 3.61, 33.62], [2.94, 5.07, 31.35], [3.45, 3.62, 29.08], [2.95, 5.08, 26.87], [6.02, 2.89, 38.08], [5.51, 4.34, 35.88], [6.03, 2.88, 33.62], [5.51, 4.34, 31.35], [6.0, 2.86, 29.04], [5.53, 4.34, 26.9], [8.6, 2.16, 38.08], [8.09, 3.61, 35.88], [8.61, 2.15, 33.62], [8.08, 3.6, 31.35], [8.57, 2.13, 29.09], [8.06, 3.64, 26.94], [1.9, 1.43, 38.08], [1.38, 2.89, 35.88], [1.9, 1.42, 33.62], [1.39, 2.88, 31.35], [1.94, 1.43, 29.08], [1.37, 2.92, 26.97], [4.47, 0.7, 38.08], [3.96, 2.16, 35.88], [4.48, 0.7, 33.62], [3.97, 2.15, 31.36], [4.5, 0.72, 29.04], [3.96, 2.21, 26.43], [3.96, 8.72, 38.08], [6.54, 1.43, 35.88], [3.96, 8.72, 33.62], [6.54, 1.42, 31.36], [3.97, 8.73, 29.1], [6.6, 1.37, 26.36], [6.54, 8.0, 38.08], [9.12, 0.7, 35.88], [6.54, 7.99, 33.62], [9.13, 0.7, 31.35], [6.55, 7.98, 29.08], [9.15, 0.67, 26.91], [-0.17, 7.27, 38.08], [-0.68, 8.72, 35.88], [-0.16, 7.26, 33.62], [-0.67, 8.72, 31.35], [-0.19, 7.25, 29.07], [-0.66, 8.67, 26.88]], "largest_force_eV_per_A": 0.066}, "notes_on_the_results": {"known_limit": "Against measurements of liquid metals on crystals with a gap, this method's works of separation did worse than predicting no change. They are those of ideal, clean faces, and can be many times the measured ones, above all on diamond, SiC and nitrides. Where our DFT code holds a lanthanide's 4f shell in the core, it uses pslibrary's PAW files with an added f projector. That projector was set by agreement with VASP, so a repeat in VASP isn't wholly independent. ", "warnings": ["The joined cell has rearranged, moving an atom of O in Gd₂O₃ by 1.2 Å, and another search could end elsewhere."]}, "run_times": ["structure search with the learned potential PET-MAD and D3 (172 atoms): 273 s on 16 vCPUs (AMD EPYC).", "r²SCAN+rVV10 potentials and edges of a bulk crystal in our DFT code (40 atoms): 15 s on 16 vCPUs (AMD EPYC).", "HSE06 band edges of a bulk crystal in our DFT code (40 atoms): 206 s on 60 vCPUs (AMD EPYC).", "r²SCAN+rVV10 relaxation of a slab in our DFT code, 8 runs (100 to 172 atoms): 260 to 7,583 s each on 16 vCPUs (AMD EPYC, Intel Xeon).", "r²SCAN+rVV10 single point of a slab in our DFT code, 2 runs (172 atoms): 1,096 to 1,287 s each on 60 vCPUs (Intel Xeon).", "r²SCAN+rVV10 single point of a slab in our DFT code, 2 runs (100 atoms): 233 s each on 16 vCPUs (AMD EPYC).", "r²SCAN+rVV10 relaxation of a slab in our DFT code (72 atoms): 128 s on 16 vCPUs (Intel Xeon).", "r²SCAN+rVV10 single point of a slab in our DFT code (72 atoms): 86 s on 16 vCPUs (AMD EPYC)."]}